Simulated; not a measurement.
{"property": "wetting of a surface by a metal: the energies of its first pseudomorphic layers", "metal": "Ag", "substrate": "Al(100)", "series": ["Whole layers on Al(100), by the metal", "Whole layers of Ag, by the substrate"], "slab": "The slab was cut from the bulk crystal, and its lowest 2 atoms are held. Its cell has 9 atoms.", "method": "Plane-wave PAW DFT, with a dipole correction, a 17×17 k-mesh and 0.15 eV of Gaussian smearing, from which the energies are extrapolated to none. r²SCAN+rVV10 (cutoff 450 eV) chose the structures. PBEsol (420 eV), rev-vdW-DF2 (420 eV) and RPBE (420 eV) relaxed those again wherever they give a value, with no wider search. Each of these has its own lattice constant. In the DFT code each final energy had a search for lower electronic states with collinear spins, which doesn't try every magnetic order. There is no spin–orbit, zero-point or thermal term, and no vibrations were calculated. The free atom is in each method's lowest state, which needn't be the real atom's.", "search": "Each layer has one atom in the face's smallest cell. It was relaxed from each deep hollow of the best stack so far. Each method then relaxed the best again from a shifted start with no symmetry, while the other places may be saddles. The buried layer began as the first, with its atom and the substrate's top one swapped. The face's smallest cell allows nothing with a longer period, such as a slightly denser or looser layer, a dislocation, a ripple, or an alloy or antiferromagnetic order within a layer, any of which could lie lower. The clean face is unreconstructed too, which favours wetting where the real one reconstructs.", "definitions": "A layer's energy is the best stack's with it less the best without it, for each atom, over the unstrained bulk metal. If the first is negative, a whole layer is lower than large islands on this bare surface, so the metal wets it in equilibrium. If it's positive, this pseudomorphic layer alone doesn't wet.", "known_errors": "This method missed our own mark against measurements. In r²SCAN+rVV10 the first layer's sign gave the observed growth in 29 of 35 pairs, and wrongly said 'wets' in 1 and 'does not wet' in 5, while guessing that metals alone are wetted gets 29. Most of the latter misses are cobalt's. Real growth needn't be in equilibrium, and no nitride or carbide was among those pairs. On twelve of their own faces, metals' layers, which should be zero, were within 0.04 eV of it (about 1% of their cohesive energies). The smallest cell can hold a layer that isn't stable. Growing a stack layer by layer can miss a lower one. ", "layers'_energies_over_the_bulk_metal_eV": {"layer 1": {"r²SCAN+rVV10": -0.03, "PBEsol": -0.13, "rev-vdW-DF2": -0.07, "RPBE": -0.17}, "layer 2": {"r²SCAN+rVV10": 0.07, "PBEsol": 0.07, "rev-vdW-DF2": 0.05, "RPBE": 0.04}, "layer 3": {"r²SCAN+rVV10": -0.02, "PBEsol": -0.04, "rev-vdW-DF2": -0.03, "RPBE": -0.02}}, "agreement_on_the_sign": {"layer 1": "too close to tell, as a value is within 0.04 eV of zero", "layer 2": "too close to tell, as a value is within 0.04 eV of zero", "layer 3": "too close to tell, as a value is within 0.04 eV of zero"}, "first_layer's_change_of_the_surface_energy_J_per_m2": {"r²SCAN+rVV10": -0.06, "PBEsol": -0.27, "rev-vdW-DF2": -0.13, "RPBE": -0.34}, "first_layer's_binding_against_free_atoms_eV": {"r²SCAN+rVV10": 3.2, "PBEsol": 3.22, "rev-vdW-DF2": 2.83, "RPBE": 2.19}, "first_layer_buried_under_the_substrate's_top_layer_over_lying_on_it_eV": {"r²SCAN+rVV10": 0.14, "PBEsol": 0.08, "rev-vdW-DF2": 0.06, "RPBE": 0.21}, "free_atom's_unpaired_electrons": {"r²SCAN+rVV10": 1.0, "PBEsol": 1.0, "rev-vdW-DF2": 1.0, "RPBE": 1.0}, "bulk_metal_cohesive_energy_eV": {"r²SCAN+rVV10": 3.17, "PBEsol": 3.09, "rev-vdW-DF2": 2.77, "RPBE": 2.02}, "in_r²SCAN+rVV10": {"surface_cell_ang": [[2.821, 0.0], [0.0, 2.821]], "bulk_metal": "fcc, with a = 4.077 Å", "principal_strains_of_the_layers_percent": {"against its own fcc (100)": [-2.1, -2.1]}, "clean_slab": {"work_function_eV": 4.38}, "with 1 layer": {"neighbours_beneath_from_the_first_layer_up": ["4 Al at 2.75 Å, and straight above Al at a depth of 3.88 Å"], "Hirshfeld_moments_from_the_first_layer_up_muB": [0.0], "top_layer's_d_band_centre_within_-10_to_8_eV_of_the_Fermi_level_eV": -5.09, "work_function_eV": 4.4, "atoms_ang": ["Al 0.000 0.000 2.000", "Al 1.410 1.410 3.995", "Al 0.000 0.000 5.991", "Al 1.410 1.410 7.976", "Al 0.000 0.000 9.968", "Al 1.410 1.410 11.961", "Al 0.000 0.000 13.949", "Al 1.410 1.410 15.954", "Al 0.000 0.000 17.935", "Ag 1.410 1.410 19.833"]}, "with 2 layers": {"neighbours_beneath_from_the_first_layer_up": ["4 Al at 2.80 Å, and straight above Al at a depth of 3.97 Å", "4 Ag at 2.91 Å, and straight above Al at a depth of 4.09 Å"], "Hirshfeld_moments_from_the_first_layer_up_muB": [0.0, 0.0], "top_layer's_d_band_centre_within_-10_to_8_eV_of_the_Fermi_level_eV": -4.44, "work_function_eV": 4.34, "atoms_ang": ["Al 0.000 0.000 2.000", "Al 1.410 1.410 3.995", "Al 0.000 0.000 6.002", "Al 1.410 1.410 7.996", "Al 0.000 0.000 9.998", "Al 1.410 1.410 12.004", "Al 0.000 0.000 13.995", "Al 1.410 1.410 15.997", "Al 0.000 0.000 17.996", "Ag 1.410 1.410 19.966", "Ag 2.821 2.821 22.084"]}, "with 3 layers": {"neighbours_beneath_from_the_first_layer_up": ["4 Al at 2.79 Å, and straight above Al at a depth of 3.94 Å", "4 Ag at 2.93 Å, and straight above Al at a depth of 4.09 Å", "4 Ag at 2.87 Å, and straight above Ag at a depth of 4.21 Å"], "Hirshfeld_moments_from_the_first_layer_up_muB": [0.0, 0.0, 0.0], "top_layer's_d_band_centre_within_-10_to_8_eV_of_the_Fermi_level_eV": -4.44, "work_function_eV": 4.25, "atoms_ang": ["Al 0.000 0.000 2.000", "Al 1.410 1.410 3.995", "Al 0.000 0.000 5.997", "Al 1.410 1.410 7.986", "Al 0.000 0.000 9.986", "Al 1.410 1.410 11.987", "Al 0.000 0.000 13.972", "Al 1.410 1.410 15.972", "Al 0.000 0.000 17.969", "Ag 1.410 1.410 19.916", "Ag 2.821 2.821 22.060", "Ag 4.232 4.232 24.129"]}, "with the buried layer": {"top_atoms_ang": ["Al 0.000 0.000 13.941", "Al 1.410 1.410 15.939", "Ag 0.000 0.000 17.910", "Al 1.410 1.410 20.034"]}}, "run_times": ["r²SCAN+rVV10 relaxation of a bulk metal in the DFT code, 2 runs (1 atoms): 7 to 8 s each on 8 vCPUs (AMD EPYC).", "r²SCAN+rVV10 relaxation of a clean slab (9 atoms): 28 s on 16 vCPUs (AMD EPYC).", "r²SCAN+rVV10 relaxation of whole layers, with the search for lower states, in the DFT code, 4 runs (10 to 12 atoms): 45 to 72 s each on 8 vCPUs (AMD EPYC).", "r²SCAN+rVV10 relaxation of whole layers from a shifted start, with no symmetry, in the DFT code, 8 runs (10 to 12 atoms): 35 to 104 s each on 8 vCPUs (AMD EPYC).", "PBEsol relaxation of a bulk metal in the DFT code, 2 runs (1 atoms): 5 to 8 s each on 8 vCPUs (AMD EPYC).", "PBEsol relaxation of a clean slab (9 atoms): 7 s on 16 vCPUs (AMD EPYC).", "PBEsol relaxation of whole layers, with the search for lower states, in the DFT code, 4 runs (10 to 12 atoms): 28 to 51 s each on 8 vCPUs (AMD EPYC).", "PBEsol relaxation of whole layers from a shifted start, with no symmetry, in the DFT code, 4 runs (10 to 12 atoms): 24 to 72 s each on 8 vCPUs (AMD EPYC).", "rev-vdW-DF2 relaxation of a bulk metal in the DFT code, 2 runs (1 atoms): 6 s each on 8 vCPUs (AMD EPYC).", "rev-vdW-DF2 relaxation of a clean slab (9 atoms): 8 s on 16 vCPUs (AMD EPYC).", "rev-vdW-DF2 relaxation of whole layers, with the search for lower states, in the DFT code, 4 runs (10 to 12 atoms): 30 to 47 s each on 8 vCPUs (AMD EPYC).", "rev-vdW-DF2 relaxation of whole layers from a shifted start, with no symmetry, in the DFT code, 4 runs (10 to 12 atoms): 22 to 70 s each on 8 vCPUs (AMD EPYC).", "RPBE relaxation of a bulk metal in the DFT code, 2 runs (1 atoms): 6 to 8 s each on 8 vCPUs (AMD EPYC).", "RPBE relaxation of a clean slab (9 atoms): 6 s on 16 vCPUs (AMD EPYC).", "RPBE relaxation of whole layers, with the search for lower states, in the DFT code, 4 runs (10 to 12 atoms): 21 to 45 s each on 8 vCPUs (AMD EPYC).", "RPBE relaxation of whole layers from a shifted start, with no symmetry, in the DFT code, 4 runs (10 to 12 atoms): 25 to 70 s each on 8 vCPUs (AMD EPYC).", "r²SCAN+rVV10 single point of a clean slab, with the search for lower states, in the DFT code (9 atoms): 28 s on 16 vCPUs (AMD EPYC).", "r²SCAN+rVV10 states of a free atom in the DFT code (1 atoms): 28 s on 8 vCPUs (AMD EPYC).", "PBEsol single point of a clean slab, with the search for lower states, in the DFT code (9 atoms): 17 s on 16 vCPUs (AMD EPYC).", "PBEsol states of a free atom in the DFT code (1 atoms): 9 s on 8 vCPUs (AMD EPYC).", "rev-vdW-DF2 single point of a clean slab, with the search for lower states, in the DFT code (9 atoms): 21 s on 16 vCPUs (AMD EPYC).", "rev-vdW-DF2 states of a free atom in the DFT code (1 atoms): 23 s on 8 vCPUs (AMD EPYC).", "RPBE single point of a clean slab, with the search for lower states, in the DFT code (9 atoms): 20 s on 16 vCPUs (AMD EPYC).", "RPBE states of a free atom in the DFT code (1 atoms): 10 s on 8 vCPUs (AMD EPYC)."]}